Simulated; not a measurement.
{"material": "P2₁3 CoSi(110) on Ia-3 Dy₂O₃(110)", "family": "metals on semiconductors and insulators", "design": {"substrate": "Dy2O3", "film": "CoSi", "fit": 1}, "method": "One abrupt interface between two stoichiometric slabs in vacuum, at 0 K, with the film strained to the substrate. Indices are on the axes of each space group's standard setting. Each crystal was relaxed beforehand in r²SCAN+rVV10 in VASP. The learned potential PET-MAD ranked its faces and endings, and with D3 chose the arrangement, and but for magnetic metals and some other magnets set the film's thinning and inner displacements and each slab's far face, which DFT holds as they are. r²SCAN+rVV10 in our DFT code (PAW, 480 eV, dipole correction) relaxed up to 6 Å on each side of the interface, and the same atoms of each slab alone, for up to three pairs of endings. The values are those of the pair with the highest work of separation less the cost of its two cuts, which is the potential's less what the bare slabs gain in DFT. Band edges are those of the unstrained bulk crystals in HSE06, plus any spin–orbit shift from r²SCAN in VASP, lined up by the atoms' potentials in each slab's middle, and followed to the interface along any field there.", "check_against_measurements": {"summary": "The barriers were compared with published measurements on 249 pairs, whatever face was measured and with a pair's two barriers related by its measured gap, and were 0.45 eV off for electrons and 0.53 for holes (root mean square), with the largest misses on wide gaps. Their differences between two substrates under one metal beat predicting none, though for electrons only narrowly without the gaps of over 5 eV, but those between two metals on one substrate didn't: they were 0.44 eV off against 0.38, though 70% of those measured at 0.2 eV or more had the right sign. The works were compared with those of 62 pairs, mostly from liquid drops on ceramics or glass and then raised by 28% (the median by which the solid metals' calculated surface energies exceed their liquids' measured surface tensions), and were 0.76 J/m² too high on average, most of all on nitrides, SiC and diamond, and their differences were worse than predicting none (1.04 against 0.54 J/m²). The dipole is unchecked. Where two metals' barriers were calculated to differ by 0.65 eV or more, the measured difference was typically a third of that, so a ranking of metals is the calculation's, and may not hold in real contacts. The 25 electron barriers that were calculated at 0.6 eV or less, with 1.5 eV or more for holes, were 0.5 eV too low on average. About a fifth of the library was added after this comparison: most of its magnets, ordered alloys and semimetals, every crystal of over 24 atoms, and those with Pr, Nd or a noble gas. Eleven electron barriers with those metals, seven of them Cr's, were then 0.77 eV off, or 0.43 without Cr on BN, which was 2.2 eV too low. Three more were stopped unfinished.", "properties": {"electron barrier": {"bar": "missed, with an error in a change of substrate of 0.63 eV, against a bar of 0.40 and 1.31 for predicting no change", "least_change_taken_as_resolved": "0.65 eV"}, "hole barrier": {"bar": "missed, with an error in a change of substrate of 0.80 eV, against a bar of 0.40 and 1.71 for predicting no change", "least_change_taken_as_resolved": "0.8 eV"}}, "failed": {"a barrier's change between two metals on one substrate": "an error of 0.44 eV, against a bar of 0.40 and 0.38 for predicting no change", "work of separation": "an error in a change of 1.04 J/m², against a bar of 0.45 and 0.54 for predicting no change"}}, "known_limit": "Against measurements of liquid metals on crystals with a gap, this method's works of separation did worse than predicting no change. They are those of ideal, clean faces, and can be many times the measured ones, above all on diamond, SiC and nitrides. Where our DFT code holds a lanthanide's 4f shell in the core, it uses pslibrary's PAW files with an added f projector. That projector was set by agreement with VASP, so a repeat in VASP isn't wholly independent.", "warnings": ["The 4f electrons of Dy are held in the core, as for a trivalent atom, by pslibrary's PAW files with an added f projector that was set by agreement with VASP.", "Only those faces of Dy₂O₃ that have small cells were tried, so it may have one of lower energy.", "Nothing tests how far the two crystals would react in time, or whether this interface could be grown. Other faces, endings or oxygen contents can give very different values."], "caution": "Some of these results are doubtful; see the notes after them.", "substrate": {"formula": "Dy2O3", "space_group": "Ia-3", "lattice_lengths_A": [10.57, 10.57, 10.57], "face": "(110)", "cells_in_the_ending": 1, "outer_planes_before_relaxing": "DyO₃, Dy₃O₂ at 0.4 Å, O at 0.6 Å, Dy₃O₃ at 2.1 Å", "on_the_relaxed_bare_face": "each element's outermost atom lies at a depth of 0.0 Å for O and 0.2 Å for Dy", "hse06_gap_eV": 5.49, "r2scan_rvv10_gap_without_spin_orbit_coupling_eV": 4.43, "spin_orbit_coupling_included": true, "bare_ionisation_energy_eV": 6.06, "bare_electron_affinity_eV": 0.57}, "film": {"formula": "CoSi", "space_group": "P2_13", "lattice_lengths_A": [4.376, 4.376, 4.376], "face": "(110)", "cells_in_the_ending": 1, "outer_planes_before_relaxing": "Si, CoSi at 0.6 Å, Co₂ at 1.4 Å, CoSi at 2.1 Å", "on_the_relaxed_bare_face": "each element's outermost atom lies at a depth of 0.0 Å for Si and 0.6 Å for Co", "note": "The lattice lengths are the unstrained crystal's, and the bare levels the strained film's.", "bare_work_function_eV": 5.06}, "fit": "6 cells of CoSi(110) on 2 of Dy₂O₃(110), with [1-12] along [001], in 158.0 Å² and 392 atoms; the film is strained by −1.4% and −1.4% in the plane and +1.2% along its normal", "values": {"electron_barrier_eV": 1.62, "hole_barrier_eV": 3.87, "work_of_separation_J_per_m2": 1.43, "shortest_distance_across_A": 1.68, "interface_dipole_eV": 2.87}, "standard_errors": {"work_of_separation_J_per_m2": 0.01, "electron_barrier_eV": 0.17, "hole_barrier_eV": 0.17, "interface_dipole_eV": 0.07}, "definitions": {"electron_barrier_eV": "The substrate's conduction edge less the Fermi level.", "hole_barrier_eV": "The Fermi level less the substrate's valence edge.", "work_of_separation_J_per_m2": "The energy to part the interface into two relaxed slabs, with the film still strained.", "shortest_distance_across_A": "The shortest distance between an atom of the substrate and one of the film.", "interface_dipole_eV": "How far joining raises the film's levels against the substrate's, from where a common vacuum level puts them.", "standard_errors": "Rough allowances for tied endings, a field in a slab, charge in r²SCAN's bands or a semimetal's gap on the k-mesh. They aren't statistical, and leave out the method's own error."}, "search": ["the learned potential PET-MAD, with D3's dispersion, relaxed 64 placings of 2 pairs of endings, and has a work of separation of 1.61 J/m² for this one", "Dy₂O₃ ends, before relaxing and in one cell of its face, in DyO₃, Dy₃O₂ at 0.4 Å, O at 0.6 Å, Dy₃O₃ at 2.1 Å", "CoSi ends, before relaxing and in one cell of its face, in Si, CoSi at 0.6 Å, Co₂ at 1.4 Å, CoSi at 2.1 Å", "CoSi is chiral, and the search may have laid it in either hand", "the potential has no spin, and was given Y in place of Dy"], "other_endings": ["in the same DFT with Dy₂O₃ ending in Dy₃O₃, DyO₃ at 0.4 Å, DyO₃ at 1.9 Å, Dy₃O₂ at 2.2 Å, which ranks 0.02 J/m² behind: electron barrier 1.97 eV, hole barrier 3.52 eV, dipole +2.72 eV and work of separation 1.41 J/m², with a bare ionisation energy of 5.86 eV for Dy₂O₃ and Si–O nearest across (its joined cell's furthest atom, of Si, moved 1.40 Å; less sure, for a rearranged joined cell)", "another pair of endings ties with the first, in this ranking or in the potential's alone, so its values could have come first"], "bonding": "shortest distance across 1.68 Å (Si–O, the film's atom first); contacts within 1.17 times their covalent radii and 0.7 Å of both atoms' shortest: Si–O 4.4 per nm² at 1.68–1.81 Å, Co–O 0.6 per nm² at 2.24 Å, Si–Dy 4.4 per nm² at 2.74–3.25 Å, Co–Dy 8.2 per nm² at 2.85–3.66 Å", "structure": {"cell_A": [[6.102, 8.63, 0.0], [-12.205, 8.63, 0.0], [0.0, 0.0, 44.8]], "symbols": "Dy O O O Dy Dy O O O Dy O Dy O O Dy Dy O O Dy O Dy O O O Dy Dy O O O Dy O Dy O O Dy Dy O O Dy O Dy O O O Dy Dy O O O Dy O Dy O O Dy Dy O O Dy O Dy O O O Dy Dy O O O Dy O Dy O O Dy Dy O O Dy O Dy O O O Dy Dy O O O Dy O Dy O O Dy Dy O O Dy O Dy O O O Dy Dy O O O Dy O Dy O O Dy Dy O O Dy O Dy O O O Dy Dy O O O Dy O Dy O O Dy Dy O O Dy O Dy O O O Dy Dy O O O Dy O Dy O O Dy Dy O O Dy O Dy O O O Dy Dy O O O Dy O Dy O O Dy Dy O O Dy O Dy O O O Dy Dy O O O Dy O Dy O O Dy Dy O O Dy O Si Co Si Co Co Co Si Si Si Co Si Co Co Co Si Si Si Co Si Co Co Co Si Si Si Co Si Co Co Co Si Si Si Co Si Co Co Co Si Si Si Co Si Co Co Co Si Si Si Co Si Co Co Co Si Si Si Co Si Co Co Co Si Si Si Co Si Co Co Co Si Si Si Co Si Co Co Co Si Si Si Co Si Co Co Co Si Si Si Co Si Co Co Co Si Si Si Co Si Co Co Co Si Si Si Co Si Co Co Co Si Si Si Co Si Co Co Co Si Si Si Co Si Co Co Co Si Si Si Co Si Co Co Co Si Si Si Co Si Co Co Co Si Si Si Co Si Co Co Co Si Si Si Co Si Co Co Co Si Si Si Co Si Co Co Co Si Si Si Co Si Co Co Co Si Si Si Co Si Co Co Co Si Si Si Co Si Co Co Co Si Si", "substrate_atoms": 200, "positions_from_the_learned_potential_A": [[1.73, 5.12, 7.03], [5.41, 7.99, 7.0], [-7.06, 9.45, 6.99], [-8.28, 13.76, 7.07], [-7.83, 11.55, 7.23], [-1.75, 7.25, 7.25], [-5.72, 11.9, 7.38], [2.04, 3.06, 7.32], [-0.43, 5.51, 7.19], [-4.91, 9.81, 7.41], [-0.76, 8.54, 8.62], [4.39, 6.59, 8.61], [2.03, 6.39, 8.74], [-0.49, 2.27, 8.9], [-1.5, 4.28, 8.87], [-7.66, 8.61, 8.93], [-5.61, 14.95, 9.02], [-8.19, 10.8, 9.26], [-10.52, 10.64, 9.22], [-5.42, 8.72, 9.27], [-1.33, 7.39, 10.63], [-5.62, 11.87, 10.68], [-8.14, 14.23, 10.66], [-0.47, 5.25, 10.76], [1.72, 5.67, 10.86], [-4.4, 9.99, 10.84], [2.05, 3.47, 10.93], [0.83, 7.83, 11.0], [-11.36, 9.42, 11.02], [-7.81, 12.02, 11.08], [3.9, 8.62, 12.4], [-4.77, 13.08, 12.47], [-2.32, 6.71, 12.48], [-8.43, 10.47, 12.63], [4.58, 6.47, 12.71], [1.53, 2.16, 12.71], [-0.73, 2.48, 12.8], [2.32, 6.24, 12.95], [1.72, 8.49, 12.96], [-6.95, 12.95, 13.03], [-4.38, 9.57, 14.34], [2.2, 3.51, 14.42], [-0.85, 5.11, 14.43], [-11.21, 9.49, 14.51], [-1.72, 7.27, 14.58], [-7.82, 11.59, 14.58], [0.47, 7.7, 14.66], [5.11, 7.37, 14.74], [-6.58, 9.72, 14.75], [1.33, 5.53, 14.82], [-6.83, 12.86, 16.13], [1.33, 2.3, 16.21], [-4.05, 10.74, 16.22], [2.58, 6.61, 16.36], [-7.63, 8.63, 16.45], [-1.53, 4.32, 16.45], [-8.68, 10.65, 16.54], [-2.05, 6.52, 16.68], [-7.43, 14.96, 16.69], [0.73, 4.4, 16.77], [-7.43, 11.73, 18.08], [0.47, 7.54, 18.16], [-11.21, 9.89, 18.17], [-6.58, 9.56, 18.24], [-4.38, 9.99, 18.32], [1.72, 5.67, 18.32], [5.11, 7.77, 18.4], [-5.25, 12.15, 18.48], [-8.3, 13.75, 18.49], [-1.72, 7.69, 18.56], [0.84, 4.3, 19.9], [-7.82, 8.77, 19.97], [-8.43, 11.04, 20.02], [-5.35, 14.79, 20.15], [-10.67, 10.77, 20.21], [-7.61, 15.07, 20.16], [2.34, 6.79, 20.27], [-3.81, 10.55, 20.44], [-1.33, 4.17, 20.42], [-10.01, 8.62, 20.52], [1.72, 5.23, 21.83], [5.26, 7.74, 21.96], [-7.01, 9.51, 22.0], [-8.15, 13.76, 21.94], [-7.86, 11.6, 22.14], [-1.68, 7.27, 22.04], [-5.62, 12.06, 22.26], [1.97, 3.02, 22.35], [-0.5, 5.36, 22.28], [-4.81, 9.9, 22.29], [-0.56, 8.63, 23.21], [4.36, 6.53, 23.63], [2.19, 6.49, 23.51], [-0.61, 1.94, 23.95], [-1.43, 4.35, 23.97], [-7.76, 8.64, 23.94], [-5.59, 14.79, 24.07], [-8.28, 11.0, 24.35], [-10.56, 10.6, 24.34], [-5.7, 9.41, 24.71], [-1.32, 13.75, 7.03], [-3.74, 7.99, 7.0], [2.09, 9.45, 6.99], [-5.23, 5.13, 7.07], [1.32, 11.55, 7.23], [-4.8, 15.88, 7.25], [-2.67, 3.27, 7.38], [-1.01, 11.7, 7.32], [-3.49, 14.14, 7.19], [4.25, 9.81, 7.41], [-9.91, 8.54, 8.62], [-4.77, 6.59, 8.61], [-7.12, 6.39, 8.74], [-3.54, 10.9, 8.9], [-4.55, 12.91, 8.87], [1.5, 8.61, 8.93], [-2.56, 6.32, 9.02], [0.96, 10.8, 9.26], [-1.37, 10.64, 9.22], [3.73, 8.72, 9.27], [-4.38, 16.02, 10.63], [-2.57, 3.24, 10.68], [-5.09, 5.6, 10.66], [-3.53, 13.88, 10.76], [-7.43, 5.67, 10.86], [-1.35, 1.36, 10.84], [-1.0, 12.1, 10.93], [-8.32, 7.83, 11.0], [-2.2, 9.42, 11.02], [-4.76, 3.39, 11.08], [-5.25, 8.62, 12.4], [-1.72, 4.45, 12.47], [-5.38, 15.34, 12.48], [0.73, 10.47, 12.63], [-4.58, 6.47, 12.71], [-1.53, 10.79, 12.71], [-3.78, 11.11, 12.8], [-6.83, 6.24, 12.95], [-7.43, 8.49, 12.96], [-3.9, 4.32, 13.03], [-1.33, 0.94, 14.34], [-0.85, 12.14, 14.42], [-3.9, 13.74, 14.43], [-2.05, 9.49, 14.51], [-4.77, 15.9, 14.58], [1.33, 11.59, 14.58], [-8.68, 7.7, 14.66], [-4.05, 7.37, 14.74], [2.58, 9.72, 14.75], [-1.72, 14.16, 14.82], [-3.78, 4.23, 16.13], [-1.72, 10.93, 16.21], [-1.0, 2.11, 16.22], [-6.58, 6.61, 16.36], [1.53, 8.63, 16.45], [-4.58, 12.95, 16.45], [0.47, 10.65, 16.54], [-5.11, 15.15, 16.68], [-4.38, 6.33, 16.69], [-2.32, 13.03, 16.77], [-4.38, 3.1, 18.08], [-8.68, 7.54, 18.16], [-2.05, 9.89, 18.17], [2.58, 9.56, 18.24], [-1.33, 1.36, 18.32], [-7.43, 5.67, 18.32], [-4.05, 7.77, 18.4], [-2.2, 3.52, 18.48], [-5.25, 5.12, 18.49], [-10.88, 7.69, 18.56], [-2.21, 12.96, 19.92], [1.31, 8.75, 19.94], [0.74, 11.03, 19.99], [-2.33, 6.15, 20.13], [-1.52, 10.8, 20.17], [-4.57, 6.47, 20.14], [-6.79, 6.8, 20.25], [-0.73, 1.92, 20.41], [-4.39, 12.82, 20.45], [-0.9, 8.63, 20.45], [-7.39, 5.29, 21.82], [-3.9, 7.85, 22.02], [2.17, 9.43, 21.91], [-4.98, 5.14, 21.98], [1.35, 11.55, 22.09], [-4.72, 15.92, 22.14], [-2.51, 3.36, 22.27], [-0.91, 11.71, 22.22], [-3.47, 14.03, 22.32], [4.32, 9.78, 22.14], [-9.9, 8.73, 23.51], [-4.72, 6.56, 23.59], [-6.84, 6.83, 23.28], [-3.43, 10.92, 23.57], [-4.36, 12.83, 23.97], [1.48, 8.44, 23.94], [-2.44, 6.42, 24.23], [1.0, 10.74, 24.24], [-1.39, 10.42, 23.93], [3.76, 8.74, 24.08], [2.15, 8.34, 37.81], [-3.42, 10.48, 37.23], [-1.56, 9.23, 37.27], [-1.09, 7.11, 36.59], [0.53, 9.24, 36.41], [-3.2, 8.34, 35.66], [1.04, 7.04, 35.89], [-2.55, 10.55, 35.14], [-0.99, 8.39, 34.78], [-0.37, 10.5, 34.17], [1.45, 9.21, 34.2], [2.03, 7.1, 33.52], [-2.54, 9.25, 33.27], [-0.13, 8.35, 32.63], [-1.97, 7.04, 32.63], [0.51, 10.55, 32.06], [2.03, 8.38, 31.66], [-3.43, 10.49, 31.08], [-1.59, 9.2, 31.08], [-1.02, 7.1, 30.45], [0.51, 9.25, 30.2], [-3.2, 8.35, 29.53], [1.09, 7.04, 29.52], [-2.57, 10.52, 28.93], [-1.03, 8.36, 28.54], [-0.37, 10.48, 28.06], [1.48, 9.18, 27.87], [2.0, 7.09, 27.31], [-2.48, 9.24, 27.04], [-0.18, 8.34, 26.45], [-2.17, 6.99, 25.92], [0.72, 10.59, 25.91], [-3.95, 12.66, 37.81], [2.69, 6.17, 37.23], [-7.66, 13.55, 37.27], [-7.19, 11.43, 36.59], [-5.57, 13.55, 36.41], [-9.3, 12.66, 35.66], [-5.06, 11.35, 35.89], [3.55, 6.23, 35.14], [-7.1, 12.71, 34.78], [-6.47, 14.82, 34.17], [-4.65, 13.52, 34.2], [-4.08, 11.41, 33.52], [-8.64, 13.56, 33.27], [-6.24, 12.66, 32.63], [-8.07, 11.36, 32.63], [-5.6, 14.86, 32.06], [-4.07, 12.7, 31.66], [2.68, 6.18, 31.08], [-7.69, 13.51, 31.07], [-7.13, 11.4, 30.42], [-5.59, 13.57, 30.19], [-9.29, 12.66, 29.53], [-5.03, 11.35, 29.49], [3.54, 6.21, 28.94], [-7.12, 12.66, 28.54], [-6.48, 14.78, 28.05], [-4.62, 13.51, 27.84], [-4.1, 11.4, 27.3], [-8.57, 13.53, 27.06], [-6.24, 12.66, 26.44], [-8.15, 11.38, 26.03], [-5.66, 14.85, 25.79], [2.15, 4.03, 37.81], [-3.42, 6.17, 37.23], [-1.56, 4.92, 37.27], [-1.09, 2.8, 36.59], [0.53, 4.92, 36.41], [-3.2, 4.03, 35.66], [1.04, 2.72, 35.89], [-2.55, 6.23, 35.14], [-0.99, 4.08, 34.78], [-0.37, 6.19, 34.17], [1.45, 4.89, 34.2], [-10.18, 11.41, 33.52], [-2.54, 4.93, 33.27], [-0.13, 4.03, 32.63], [-1.97, 2.73, 32.63], [0.51, 6.23, 32.06], [2.03, 4.07, 31.66], [-3.42, 6.19, 31.08], [-1.58, 4.89, 31.08], [-1.01, 2.78, 30.44], [0.52, 4.94, 30.19], [-3.18, 4.04, 29.57], [1.1, 2.72, 29.45], [-2.55, 6.26, 28.92], [-1.0, 4.09, 28.57], [-0.35, 6.19, 28.05], [1.52, 4.88, 27.84], [-10.13, 11.43, 27.24], [-2.48, 4.99, 27.13], [-0.12, 4.08, 26.49], [-1.99, 2.83, 26.55], [0.39, 6.21, 25.92], [-3.95, 8.34, 37.81], [-9.52, 10.48, 37.23], [-7.66, 9.23, 37.27], [-7.19, 7.11, 36.59], [-5.57, 9.24, 36.41], [-9.3, 8.34, 35.66], [-5.06, 7.04, 35.89], [-8.66, 10.55, 35.14], [-7.1, 8.39, 34.78], [-6.47, 10.5, 34.17], [-4.65, 9.21, 34.2], [-4.08, 7.1, 33.52], [-8.64, 9.25, 33.27], [-6.24, 8.35, 32.63], [-8.07, 7.04, 32.63], [-5.6, 10.55, 32.06], [-4.07, 8.38, 31.66], [-9.53, 10.5, 31.06], [-7.7, 9.2, 31.07], [-7.13, 7.1, 30.45], [-5.59, 9.25, 30.18], [-9.32, 8.36, 29.52], [-5.01, 7.05, 29.53], [-8.68, 10.56, 28.88], [-7.13, 8.4, 28.57], [-6.45, 10.47, 27.95], [-4.59, 9.17, 27.83], [-4.08, 7.06, 27.25], [-8.58, 9.27, 27.08], [-6.26, 8.23, 26.47], [-8.15, 7.06, 26.5], [-5.59, 10.61, 25.87], [-10.05, 8.34, 37.81], [2.69, 10.48, 37.23], [4.54, 9.23, 37.27], [5.02, 7.11, 36.59], [-11.67, 9.24, 36.41], [2.91, 8.34, 35.66], [-5.06, 15.67, 35.89], [-2.55, 1.92, 35.14], [5.11, 8.39, 34.78], [-0.37, 1.87, 34.17], [-10.76, 9.21, 34.2], [-4.08, 15.73, 33.52], [3.56, 9.25, 33.27], [-6.24, 16.98, 32.63], [4.13, 7.04, 32.63], [0.51, 1.92, 32.06], [-10.17, 8.38, 31.66], [2.68, 10.49, 31.09], [4.52, 9.2, 31.08], [-7.13, 15.72, 30.45], [-11.69, 9.27, 30.19], [2.92, 8.34, 29.53], [-5.03, 15.69, 29.5], [-2.54, 1.92, 28.97], [5.11, 8.41, 28.6], [-0.34, 1.89, 27.97], [-10.72, 9.26, 27.64], [-4.14, 15.72, 27.28], [3.62, 9.31, 27.12], [-6.32, 16.88, 26.51], [4.09, 7.01, 26.58], [4.82, 9.51, 25.12], [-3.95, 4.03, 37.81], [-3.42, 14.8, 37.23], [-1.56, 13.55, 37.27], [-1.09, 11.43, 36.59], [-5.57, 4.92, 36.41], [-3.2, 12.66, 35.66], [1.04, 11.35, 35.89], [-8.66, 6.23, 35.14], [-0.99, 12.71, 34.78], [-6.47, 6.19, 34.17], [-4.65, 4.89, 34.2], [2.03, 11.41, 33.52], [-2.54, 13.56, 33.27], [-0.13, 12.66, 32.63], [-1.97, 11.36, 32.63], [-5.6, 6.23, 32.06], [-4.07, 4.07, 31.66], [-3.43, 14.81, 31.08], [-1.6, 13.52, 31.08], [-1.03, 11.4, 30.45], [-5.59, 4.94, 30.21], [-3.2, 12.64, 29.54], [1.09, 11.35, 29.55], [-8.7, 6.24, 28.95], [-1.02, 12.69, 28.61], [-6.49, 6.19, 28.12], [-4.59, 4.9, 27.92], [2.04, 11.42, 27.43], [-2.5, 13.59, 27.13], [-0.14, 12.58, 26.56], [-2.0, 11.4, 26.55], [-5.8, 6.06, 26.06]], "relaxed_positions_A": [[1.73, 5.12, 7.03], [5.41, 7.99, 7.0], [-7.06, 9.45, 6.99], [-8.28, 13.76, 7.07], [-7.83, 11.55, 7.23], [-1.75, 7.25, 7.25], [-5.72, 11.9, 7.38], [2.04, 3.06, 7.32], [-0.43, 5.51, 7.19], [-4.91, 9.81, 7.41], [-0.76, 8.54, 8.62], [4.39, 6.59, 8.61], [2.03, 6.39, 8.74], [-0.49, 2.27, 8.9], [-1.5, 4.28, 8.87], [-7.66, 8.61, 8.93], [-5.61, 14.95, 9.02], [-8.19, 10.8, 9.26], [-10.52, 10.64, 9.22], [-5.42, 8.72, 9.27], [-1.33, 7.39, 10.63], [-5.62, 11.87, 10.68], [-8.14, 14.23, 10.66], [-0.47, 5.25, 10.76], [1.72, 5.67, 10.86], [-4.4, 9.99, 10.84], [2.05, 3.47, 10.93], [0.83, 7.83, 11.0], [-11.36, 9.42, 11.02], [-7.81, 12.02, 11.08], [3.9, 8.62, 12.4], [-4.77, 13.08, 12.47], [-2.32, 6.71, 12.48], [-8.43, 10.47, 12.63], [4.58, 6.47, 12.71], [1.53, 2.16, 12.71], [-0.73, 2.48, 12.8], [2.32, 6.24, 12.95], [1.72, 8.49, 12.96], [-6.95, 12.95, 13.03], [-4.38, 9.57, 14.34], [2.2, 3.51, 14.42], [-0.85, 5.11, 14.43], [-11.21, 9.49, 14.51], [-1.72, 7.27, 14.58], [-7.82, 11.59, 14.58], [0.47, 7.7, 14.66], [5.11, 7.37, 14.74], [-6.58, 9.72, 14.75], [1.33, 5.53, 14.82], [-6.83, 12.86, 16.13], [1.33, 2.3, 16.21], [-4.05, 10.74, 16.22], [2.58, 6.61, 16.36], [-7.63, 8.63, 16.45], [-1.53, 4.32, 16.45], [-8.68, 10.65, 16.54], [-2.05, 6.52, 16.68], [-7.43, 14.96, 16.69], [0.73, 4.4, 16.77], [-7.43, 11.73, 18.08], [0.47, 7.54, 18.16], [-11.21, 9.89, 18.17], [-6.58, 9.56, 18.24], [-4.38, 9.99, 18.32], [1.72, 5.67, 18.32], [5.11, 7.77, 18.4], [-5.25, 12.15, 18.48], [-8.3, 13.75, 18.49], [-1.72, 7.69, 18.56], [0.84, 4.29, 19.87], [-7.83, 8.78, 19.98], [-8.44, 11.05, 20.0], [-5.36, 14.79, 20.13], [-10.67, 10.76, 20.23], [-7.62, 15.08, 20.17], [2.33, 6.79, 20.25], [-3.82, 10.56, 20.41], [-1.33, 4.17, 20.43], [-10.0, 8.61, 20.5], [1.73, 5.22, 21.82], [5.26, 7.76, 21.93], [-7.02, 9.52, 21.97], [-8.16, 13.76, 21.92], [-7.88, 11.61, 22.15], [-1.69, 7.26, 22.04], [-5.62, 12.07, 22.23], [1.96, 3.01, 22.33], [-0.5, 5.37, 22.26], [-4.82, 9.91, 22.27], [-0.55, 8.67, 23.12], [4.35, 6.57, 23.6], [2.19, 6.53, 23.43], [-0.64, 1.99, 23.92], [-1.45, 4.37, 23.97], [-7.76, 8.67, 23.95], [-5.58, 14.8, 24.02], [-8.3, 11.02, 24.32], [-10.59, 10.56, 24.36], [-5.64, 9.4, 24.64], [-1.32, 13.75, 7.03], [-3.74, 7.99, 7.0], [2.09, 9.45, 6.99], [-5.23, 5.13, 7.07], [1.32, 11.55, 7.23], [-4.8, 15.88, 7.25], [-2.67, 3.27, 7.38], [-1.01, 11.7, 7.32], [-3.49, 14.14, 7.19], [4.25, 9.81, 7.41], [-9.91, 8.54, 8.62], [-4.77, 6.59, 8.61], [-7.12, 6.39, 8.74], [-3.54, 10.9, 8.9], [-4.55, 12.91, 8.87], [1.5, 8.61, 8.93], [-2.56, 6.32, 9.02], [0.96, 10.8, 9.26], [-1.37, 10.64, 9.22], [3.73, 8.72, 9.27], [-4.38, 16.02, 10.63], [-2.57, 3.24, 10.68], [-5.09, 5.6, 10.66], [-3.53, 13.88, 10.76], [-7.43, 5.67, 10.86], [-1.35, 1.36, 10.84], [-1.0, 12.1, 10.93], [-8.32, 7.83, 11.0], [-2.2, 9.42, 11.02], [-4.76, 3.39, 11.08], [-5.25, 8.62, 12.4], [-1.72, 4.45, 12.47], [-5.38, 15.34, 12.48], [0.73, 10.47, 12.63], [-4.58, 6.47, 12.71], [-1.53, 10.79, 12.71], [-3.78, 11.11, 12.8], [-6.83, 6.24, 12.95], [-7.43, 8.49, 12.96], [-3.9, 4.32, 13.03], [-1.33, 0.94, 14.34], [-0.85, 12.14, 14.42], [-3.9, 13.74, 14.43], [-2.05, 9.49, 14.51], [-4.77, 15.9, 14.58], [1.33, 11.59, 14.58], [-8.68, 7.7, 14.66], [-4.05, 7.37, 14.74], [2.58, 9.72, 14.75], [-1.72, 14.16, 14.82], [-3.78, 4.23, 16.13], [-1.72, 10.93, 16.21], [-1.0, 2.11, 16.22], [-6.58, 6.61, 16.36], [1.53, 8.63, 16.45], [-4.58, 12.95, 16.45], [0.47, 10.65, 16.54], [-5.11, 15.15, 16.68], [-4.38, 6.33, 16.69], [-2.32, 13.03, 16.77], [-4.38, 3.1, 18.08], [-8.68, 7.54, 18.16], [-2.05, 9.89, 18.17], [2.58, 9.56, 18.24], [-1.33, 1.36, 18.32], [-7.43, 5.67, 18.32], [-4.05, 7.77, 18.4], [-2.2, 3.52, 18.48], [-5.25, 5.12, 18.49], [-10.88, 7.69, 18.56], [-2.2, 12.95, 19.89], [1.3, 8.76, 19.95], [0.73, 11.03, 19.97], [-2.33, 6.15, 20.1], [-1.52, 10.79, 20.2], [-4.57, 6.48, 20.15], [-6.8, 6.8, 20.23], [-0.73, 1.93, 20.39], [-4.38, 12.82, 20.45], [-0.9, 8.62, 20.43], [-7.39, 5.29, 21.82], [-3.91, 7.86, 21.97], [2.18, 9.45, 21.87], [-4.99, 5.16, 21.98], [1.35, 11.56, 22.1], [-4.73, 15.92, 22.14], [-2.51, 3.38, 22.23], [-0.9, 11.71, 22.21], [-3.47, 14.04, 22.28], [4.31, 9.81, 22.14], [-9.89, 8.75, 23.46], [-4.75, 6.62, 23.56], [-6.86, 6.87, 23.22], [-3.4, 10.94, 23.48], [-4.37, 12.83, 23.94], [1.47, 8.46, 23.93], [-2.46, 6.46, 24.19], [1.05, 10.76, 24.21], [-1.38, 10.42, 23.94], [3.75, 8.76, 24.06], [2.18, 8.33, 37.83], [-3.38, 10.47, 37.25], [-1.53, 9.22, 37.29], [-1.05, 7.1, 36.6], [0.56, 9.22, 36.42], [-3.16, 8.33, 35.68], [1.07, 7.03, 35.9], [-2.52, 10.53, 35.16], [-0.96, 8.38, 34.79], [-0.34, 10.49, 34.18], [1.48, 9.19, 34.22], [2.06, 7.09, 33.54], [-2.51, 9.24, 33.28], [-0.1, 8.33, 32.64], [-1.94, 7.03, 32.64], [0.54, 10.53, 32.07], [2.07, 8.37, 31.68], [-3.4, 10.48, 31.07], [-1.56, 9.19, 31.08], [-0.98, 7.08, 30.45], [0.54, 9.24, 30.18], [-3.16, 8.34, 29.51], [1.13, 7.05, 29.53], [-2.54, 10.5, 28.92], [-1.0, 8.36, 28.52], [-0.34, 10.48, 28.03], [1.51, 9.18, 27.87], [2.03, 7.1, 27.29], [-2.44, 9.26, 27.0], [-0.13, 8.35, 26.41], [-2.15, 7.01, 25.89], [0.72, 10.6, 25.87], [-3.92, 12.64, 37.83], [2.72, 6.15, 37.25], [-7.63, 13.54, 37.29], [-7.16, 11.42, 36.6], [-5.54, 13.54, 36.42], [-9.27, 12.65, 35.68], [-5.03, 11.34, 35.9], [3.58, 6.22, 35.16], [-7.06, 12.7, 34.79], [-6.44, 14.81, 34.18], [-4.62, 13.51, 34.22], [-4.04, 11.4, 33.54], [-8.61, 13.55, 33.28], [-6.2, 12.65, 32.64], [-8.04, 11.35, 32.64], [-5.56, 14.85, 32.07], [-4.04, 12.69, 31.68], [2.71, 6.18, 31.07], [-7.65, 13.49, 31.07], [-7.1, 11.38, 30.43], [-5.56, 13.56, 30.17], [-9.25, 12.65, 29.51], [-5.01, 11.34, 29.48], [3.57, 6.19, 28.93], [-7.08, 12.63, 28.52], [-6.45, 14.76, 28.02], [-4.59, 13.49, 27.84], [-4.08, 11.38, 27.28], [-8.53, 13.51, 27.05], [-6.21, 12.63, 26.4], [-8.13, 11.36, 26.02], [-5.68, 14.82, 25.75], [2.18, 4.01, 37.83], [-3.38, 6.15, 37.25], [-1.53, 4.91, 37.29], [-1.05, 2.79, 36.6], [0.56, 4.91, 36.42], [-3.16, 4.02, 35.68], [1.07, 2.71, 35.9], [-2.52, 6.22, 35.16], [-0.96, 4.07, 34.79], [-0.34, 6.18, 34.18], [1.48, 4.88, 34.22], [-10.15, 11.4, 33.54], [-2.51, 4.92, 33.28], [-0.1, 4.02, 32.64], [-1.94, 2.72, 32.64], [0.54, 6.22, 32.07], [2.07, 4.06, 31.68], [-3.39, 6.18, 31.07], [-1.55, 4.88, 31.08], [-0.97, 2.76, 30.44], [0.56, 4.93, 30.19], [-3.14, 4.03, 29.54], [1.12, 2.72, 29.45], [-2.51, 6.25, 28.91], [-0.96, 4.09, 28.57], [-0.3, 6.2, 28.06], [1.55, 4.86, 27.83], [-10.11, 11.42, 27.21], [-2.42, 5.02, 27.08], [-0.11, 4.06, 26.47], [-1.98, 2.84, 26.54], [0.4, 6.2, 25.91], [-3.92, 8.33, 37.83], [-9.49, 10.47, 37.25], [-7.63, 9.22, 37.29], [-7.16, 7.1, 36.6], [-5.54, 9.22, 36.42], [-9.27, 8.33, 35.68], [-5.03, 7.03, 35.9], [-8.62, 10.53, 35.16], [-7.06, 8.38, 34.79], [-6.44, 10.49, 34.18], [-4.62, 9.19, 34.22], [-4.04, 7.09, 33.54], [-8.61, 9.24, 33.28], [-6.2, 8.33, 32.64], [-8.04, 7.03, 32.64], [-5.56, 10.53, 32.07], [-4.04, 8.37, 31.68], [-9.5, 10.49, 31.05], [-7.66, 9.19, 31.07], [-7.1, 7.09, 30.46], [-5.56, 9.25, 30.17], [-9.29, 8.35, 29.49], [-4.98, 7.04, 29.53], [-8.64, 10.54, 28.87], [-7.11, 8.39, 28.56], [-6.43, 10.44, 27.89], [-4.56, 9.15, 27.83], [-4.03, 7.05, 27.25], [-8.55, 9.28, 27.04], [-6.25, 8.22, 26.44], [-8.12, 7.04, 26.5], [-5.54, 10.59, 25.82], [-10.02, 8.33, 37.83], [2.72, 10.47, 37.25], [4.58, 9.22, 37.29], [5.05, 7.1, 36.6], [-11.64, 9.22, 36.42], [2.94, 8.33, 35.68], [-5.03, 15.66, 35.9], [-2.52, 1.9, 35.16], [5.14, 8.38, 34.79], [-0.34, 1.86, 34.18], [-10.72, 9.19, 34.22], [-4.04, 15.72, 33.54], [3.6, 9.24, 33.28], [-6.2, 16.97, 32.64], [4.16, 7.03, 32.64], [0.54, 1.9, 32.07], [-10.14, 8.37, 31.68], [2.71, 10.49, 31.09], [4.56, 9.19, 31.08], [-7.09, 15.7, 30.44], [-11.65, 9.27, 30.17], [2.96, 8.34, 29.51], [-5.0, 15.68, 29.49], [-2.5, 1.92, 28.97], [5.15, 8.4, 28.59], [-0.3, 1.9, 27.92], [-10.69, 9.23, 27.66], [-4.12, 15.7, 27.22], [3.67, 9.32, 27.1], [-6.31, 16.85, 26.47], [4.11, 6.99, 26.54], [4.85, 9.5, 25.11], [-3.92, 4.01, 37.83], [-3.38, 14.78, 37.25], [-1.53, 13.54, 37.29], [-1.05, 11.42, 36.6], [-5.54, 4.91, 36.42], [-3.16, 12.65, 35.68], [1.07, 11.34, 35.9], [-8.62, 6.22, 35.16], [-0.96, 12.7, 34.79], [-6.44, 6.18, 34.18], [-4.62, 4.88, 34.22], [2.06, 11.4, 33.54], [-2.51, 13.55, 33.28], [-0.1, 12.65, 32.64], [-1.94, 11.35, 32.64], [-5.56, 6.22, 32.07], [-4.04, 4.06, 31.68], [-3.41, 14.81, 31.07], [-1.56, 13.51, 31.09], [-1.0, 11.39, 30.45], [-5.55, 4.93, 30.2], [-3.17, 12.63, 29.52], [1.12, 11.35, 29.55], [-8.67, 6.22, 28.95], [-0.99, 12.69, 28.6], [-6.48, 6.18, 28.1], [-4.55, 4.89, 27.92], [2.06, 11.41, 27.39], [-2.48, 13.58, 27.12], [-0.12, 12.58, 26.53], [-1.99, 11.4, 26.54], [-5.71, 6.05, 26.06]], "largest_force_eV_per_A": 0.018}, "notes_on_the_results": {"warnings": ["The joined cell has rearranged, moving an atom of Si in CoSi by 2.2 Å, and another search could end elsewhere.", "The crystals have begun to react or mix, and the values include that. These atoms have lost at least half of their shortest bonds to their own crystal, and are bonded to the other: 1 Si of CoSi (from Co to O)."]}, "run_times": ["structure search with the learned potential PET-MAD and D3 (392 atoms): 1,319 s on 16 vCPUs (AMD EPYC).", "r²SCAN+rVV10 potentials and edges of a bulk crystal in our DFT code (40 atoms): 9 s on 16 vCPUs (AMD EPYC).", "HSE06 band edges of a bulk crystal in our DFT code (40 atoms): 116 s on 60 vCPUs (AMD EPYC).", "r²SCAN+rVV10 relaxation of a slab in our DFT code, 5 runs (192 to 392 atoms): 209 to 4,262 s each on 16 vCPUs (AMD EPYC, Intel Xeon).", "r²SCAN+rVV10 single point of a slab in our DFT code, 2 runs (392 atoms): 773 to 963 s each on 60 vCPUs (AMD EPYC, Intel Xeon).", "r²SCAN+rVV10 single point of a slab in our DFT code, 3 runs (192 to 200 atoms): 128 to 227 s each on 16 vCPUs (AMD EPYC, Intel Xeon)."]}